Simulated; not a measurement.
{"series": "Adsorption of trimethylsilyl compounds, Me3SiX, on bare monoclinic HfO₂(-111), beyond DFT", "what_changes": "the group X", "about": "These values are gathered from the members' own records, and the series may have further members that aren't given here. A pair of members is compared in the methods that have both. The methods disagree on it if two put it in opposite orders, each by more than any stated margin, and it's otherwise too close to tell if one is within that margin. Signs are counted likewise. A percentage is null where the mean size is within the margin. Agreement between methods doesn't show that they're right.", "quantities": [{"quantity": "adsorption energy, in eV", "methods_and_checks": ["Plane-wave PAW DFT, with one adsorbate in a periodic slab's cell. A learned potential proposed the poses, r²SCAN+rVV10 relaxed the best, and the other functionals took its lowest structure, which they relaxed again on metals and left as it was elsewhere, so another form may be lower in them. Each value is for the lowest structure found in which the adsorbate stays whole, counted from the clean slab and the free adsorbate, and is negative for binding. A member that reacted in every start, or in effect in its lowest structure, is missing. Reactions weren't searched for and no barrier was calculated, so a member with no remark on a lower product may be only metastable too. Members can also differ in their cell, as each one's coverage shows, and unlike surfaces in their slab's thickness and in how fully they're ended. The methods beyond DFT are single points on r²SCAN+rVV10's structures. The RPA takes the whole slab and PBEsol's orbitals, and rSE adds renormalised single excitations. A CCSD(T)-corrected value is RPA+rSE's on the slab, or failing that r²SCAN+rVV10's, plus CCSD(T)'s difference from it on a capped cluster."], "members": [{"member": "SiMe3Cl", "note": "0.8 per nm²; Cl bonded to the surface's Hf at 2.95 Å; the search also met a lower product of a reaction, at -2.52 eV in r²SCAN+rVV10; in r²SCAN+rVV10 its class is unchecked against measurements; in RPA+rSE its class is unchecked against measurements", "RPA+rSE": -0.87, "RPA": -0.65, "r²SCAN+rVV10": -0.87, "rev-vdW-DF2": -0.68, "RPBE-D3": -0.63, "HSE06-D3": -1.0, "ωB97M-V": -0.92}, {"member": "SiMe3(OMe)", "note": "0.8 per nm²; O bonded to the surface's Hf at 2.33 Å; in r²SCAN+rVV10 its class is unchecked against measurements; in RPA+rSE its class is unchecked against measurements", "RPA+rSE": -1.41, "RPA": -1.16, "r²SCAN+rVV10": -1.38, "rev-vdW-DF2": -1.13, "RPBE-D3": -1.09, "HSE06-D3": -1.46, "ωB97M-V": -1.48}, {"member": "SiMe3(NMe2)", "note": "0.8 per nm²; N bonded to the surface's Hf at 2.51 Å; in r²SCAN+rVV10 its class is unchecked against measurements; in RPA+rSE its class is unchecked against measurements", "RPA+rSE": -1.45, "RPA": -1.18, "r²SCAN+rVV10": -1.42, "rev-vdW-DF2": -1.16, "RPBE-D3": -1.19, "HSE06-D3": -1.51, "ωB97M-V": -1.52}], "agreement": {"margin": 0.05, "all methods": {"on_each_member's_sign": {"agree": 3, "disagree": 0}, "on_each_pair's_order": {"agree": 2, "disagree": 0, "too_close_to_tell": 1}}, "RPA against RPA+rSE": {"on_each_member's_sign": {"agree": 3, "disagree": 0}, "on_each_pair's_order": {"agree": 2, "disagree": 0, "too_close_to_tell": 1}, "mean_difference": 0.247, "mean_absolute_difference_as_percent_of_the_mean_size": 19.8, "mean_absolute_difference_in_changes_between_members_as_percent_of_their_mean_size": 8.6}, "r²SCAN+rVV10 against RPA+rSE": {"on_each_member's_sign": {"agree": 3, "disagree": 0}, "on_each_pair's_order": {"agree": 2, "disagree": 0, "too_close_to_tell": 1}, "mean_difference": 0.02, "mean_absolute_difference_as_percent_of_the_mean_size": 1.6, "mean_absolute_difference_in_changes_between_members_as_percent_of_their_mean_size": 5.2}, "rev-vdW-DF2 against RPA+rSE": {"on_each_member's_sign": {"agree": 3, "disagree": 0}, "on_each_pair's_order": {"agree": 2, "disagree": 0, "too_close_to_tell": 1}, "mean_difference": 0.253, "mean_absolute_difference_as_percent_of_the_mean_size": 20.4, "mean_absolute_difference_in_changes_between_members_as_percent_of_their_mean_size": 17.2}, "RPBE-D3 against RPA+rSE": {"on_each_member's_sign": {"agree": 3, "disagree": 0}, "on_each_pair's_order": {"agree": 2, "disagree": 0, "too_close_to_tell": 1}, "mean_difference": 0.273, "mean_absolute_difference_as_percent_of_the_mean_size": 22.0, "mean_absolute_difference_in_changes_between_members_as_percent_of_their_mean_size": 13.8}, "HSE06-D3 against RPA+rSE": {"on_each_member's_sign": {"agree": 3, "disagree": 0}, "on_each_pair's_order": {"agree": 2, "disagree": 0, "too_close_to_tell": 1}, "mean_difference": -0.08, "mean_absolute_difference_as_percent_of_the_mean_size": 6.4, "mean_absolute_difference_in_changes_between_members_as_percent_of_their_mean_size": 13.8}, "ωB97M-V against RPA+rSE": {"on_each_member's_sign": {"agree": 3, "disagree": 0}, "on_each_pair's_order": {"agree": 2, "disagree": 0, "too_close_to_tell": 1}, "mean_difference": -0.0633, "mean_absolute_difference_as_percent_of_the_mean_size": 5.1, "mean_absolute_difference_in_changes_between_members_as_percent_of_their_mean_size": 3.4}}}]}